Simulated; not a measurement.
{"formula": "MnMo6Te6", "space_group": "C2/m", "property": "magnetic ground state among collinear orders", "method": {"name": "r²SCAN+rVV10", "program": "dft", "known_error": "On metals of V to Ni other than oxides and halides in our tests, it told rightly whether a magnet has a net moment or is an antiferromagnet in 82 of 96, made strong magnets' net moments 14% too large on average, and gave moments to 13 of 22 that have no magnetic order. Its competing phases and elements may have used any of our builds. Put on one zero, their energies agreed within 0.13 meV per atom in nine of ten, but about one magnetic run in fifty ended in another state."}, "notes": ["The moments are spins alone, and a site's is that within a sphere whose radius is about 0.4 of its atom's shortest bond.", "A label such as Mo2 counts that element's sites, in the structure's order.", "The values with spin–orbit coupling rest on a further run, with no atom moved and the spins started along c. All the others leave it out.", "Moments that are too large can reverse the polarisation's sign, as they do in iron.", "In our tests, without rVV10, r²SCAN made most magnetic metals' net moments too large, a few by over half. A weak moment can be several times too large, and even a large one may not be real."], "caution": "Some of these results are doubtful; see the notes after them.", "structure": {"cell": {"a": 17.84, "b": 4.551, "c": 9.327, "beta": 121.22}, "sites": [["Mn", "2a", 0, 0, 0], ["Mo", "4i", 0.1512, 0, 0.9283], ["Mo", "4i", 0.2874, 0, 0.8848], ["Mo", "4i", 0.3124, 0, 0.1888], ["Te", "4i", 0.1194, 0, 0.6003], ["Te", "4i", 0.1753, 0, 0.2586], ["Te", "4i", 0.4657, 0, 0.1725]], "relaxed_in": "r²SCAN+rVV10", "starting_structure": "a guess, made by putting other elements into another crystal's structure, and relaxing or resizing it with learned potentials"}, "values": {"magnetic_order": "ferromagnetic", "kind_of_order_is_decided_in_this_method": false, "net_moment_μB_per_formula_unit": 4.83, "magnetisation_T": 0.17, "site_moments_μB": {"Mn": 4.34, "Mo2": 0.04, "Mo3": 0.04}, "spin_polarisation_at_fermi_level_percent": -54, "with_spin_orbit": {"sizes_of_spin_moments_μB": {"Mn": 4.33}, "net_spin_moment_μB_per_formula_unit": 4.8}, "without_it_on_the_same_k_points": {"sizes_of_spin_moments_μB": {"Mn": 4.33}, "net_spin_moment_μB_per_formula_unit": 4.8}, "list_of_orders": [{"order": "spins opposed in all of the Mn–Mn pairs at 4.55 Å, half at 9.20 Å and half at 9.25 Å", "energy_meV_per_magnetic_atom": -0.3}, {"order": "spins opposed in none of the Mn–Mn pairs at 4.55 Å, none at 9.20 Å and all at 9.25 Å", "energy_meV_per_magnetic_atom": 0.0}, {"order": "parallel spins", "energy_meV_per_magnetic_atom": 0}, {"order": "spins opposed in none of the Mn–Mn pairs at 4.55 Å, all at 9.20 Å and none at 9.25 Å", "energy_meV_per_magnetic_atom": 1.4}]}, "ground_state": {"method": "r²SCAN+rVV10", "program": "dft", "energy_above_hull_meV_per_atom": 0}, "notes_on_the_results": {"notes": ["By their coarse meshes of k-points, the list's energies can be several meV off.", "The polarisation is averaged over about 0.1 eV, and is negative since it favours the minority spin.", "The magnetic order is undecided, since the lowest states are too close to rank with confidence. One of them has opposed spins and no net moment, and the values are for another.", "This is the lowest state found from five collinear starts. The list's distances and energies, per Mn, are from rougher runs with fewer k-points, on the structure relaxed from parallel spins. With the two compared states relaxed and with the full k-points, the best other state lies within 0.1 meV per Mn of it. The list leaves out further states, from +2.1 up."]}}